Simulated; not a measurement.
{"formula": "Ca2Rh3Al9", "space_group": "Cmcm", "property": "Bader charges", "method": {"name": "r²SCAN, with Bader's analysis of the density", "program": "our DFT code", "known_error": "In our tests on over 100 crystals, our DFT code's and VASP's mean charges of an element differed by 0.01 e in the median, and by about 0.3 e at most, in perchlorates, where our DFT code's match a calculation with all the electrons."}, "notes": ["Sites are numbered by element in the order of the structure's list, and are given only where an element's atoms differ by 0.05 e or more.", "A Bader charge is not an oxidation state: in a salt it's usually smaller, and in an alloy it also counts how the atoms share the space.", "Our own script averages the atoms' charges, and gives any maximum of the density on a bond between two like atoms of a non-metal or metalloid to those atoms.", "Electrons between the atoms, as in an electride, count as an atom's unless the density has a maximum there."], "values": {"mean_charges_e": {"Ca": 1.29, "Rh": -4.1, "Al": 1.08}, "charges_of_unlike_sites_e": {"Al1": 0.65, "Al2": 1.32, "Al3": 0.76, "Al4": 1.23}, "mean_basin_volumes_Å3": {"Ca": 13.1, "Rh": 35.0, "Al": 11.6}}, "structure": {"cell": {"a": 12.924, "b": 7.608, "c": 9.594}, "sites": [["Ca", "8g", 0.1601, 0.1665, 0.25], ["Rh", "4a", 0, 0, 0], ["Rh", "8e", 0.328, 0, 0], ["Al", "4c", 0, 0.8674, 0.25], ["Al", "8f", 0, 0.3346, 0.0418], ["Al", "8g", 0.1056, 0.5572, 0.25], ["Al", "16h", 0.1666, 0.1692, 0.5707]], "relaxed_in": "r²SCAN", "starting_structure": "a guess, made by putting other elements into another crystal's structure, and relaxing or resizing it with learned potentials"}, "ground_state": {"method": "r²SCAN", "program": "our DFT code", "energy_above_hull_meV_per_atom": 9, "magnetic_order": "none"}, "run_times": {"this_property": ["Our DFT code, r²SCAN single point with Bader charges (28 atoms, 192 k-points): 30 s on 16 vCPUs (AMD EPYC)."]}}